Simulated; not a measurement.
{"formula": "Ca2Te3O8", "space_group": "C2/c", "property": "effective masses", "method": {"name": "r²SCAN without spin–orbit coupling or phonons, as the bare bands' conductivity masses, averaged over each edge's carriers at 300 K", "program": "The DFT code and BoltzTraP2 26.3.1", "known_error": "We have no test on bands as narrow as its holes', whose masses depend strongly on the functional, and whose real carriers often hop as small polarons, while in our tests the electrons' masses of 12 semiconductors were 8% off HSE06's."}, "notes": ["A carrier's mass is the harmonic mean over directions.", "The distance to the next band is the least at one k-point, among the states within 0.1 eV of the edge.", "Spin–orbit coupling on its heavy atoms can change the masses markedly.", "Coordinates of k are in the reciprocal axes of the conventional cell.", "The remaining notes are on the crystal's structure and ground state.", "The gap in r²SCAN is typically 20 to 30% too narrow, by our tests."], "caution": "The crystal's structure or ground state is in some doubt; see the notes after the results.", "values": {"electron_mass_mₑ": 1.1, "electron_masses_by_direction_mₑ": {"at 4° from [10−1]": 0.57, "at 9° from [101]": 2.3, "along b": 2.4}, "electron_density_of_states_mass_mₑ": 2.5, "effective_density_of_conduction_states_at_300_K_per_cm3": 1e+20, "conduction_bottom_at": "zone-boundary point k = (0.5, 0.5, −0.5)", "distance_to_the_next_conduction_band_eV": 0.21, "hole_mass_mₑ": 5.2, "hole_masses_by_direction_mₑ": {"at 2° from [10−1]": 3.6, "along b": 3.9, "at 7° from [101]": 22}, "hole_density_of_states_mass_mₑ": 6.1, "effective_density_of_valence_states_at_300_K_per_cm3": 3.8e+20, "valence_top_at": "zone-boundary point k = (0.5, 0.5, −0.5)", "distance_to_the_next_valence_band_eV": 0.0}, "structure": {"cell": {"a": 13.518, "b": 5.774, "c": 12.435, "beta": 96.18}, "sites": [["Ca", "8f", 0.2272, 0.1898, 0.3534], ["Te", "4e", 0, 0.8813, 0.25], ["Te", "8f", 0.1417, 0.1729, 0.0648], ["O", "8f", 0.0666, 0.0786, 0.3509], ["O", "8f", 0.1199, 0.0971, 0.6522], ["O", "8f", 0.1973, 0.3447, 0.1825], ["O", "8f", 0.244, 0.4835, 0.974]], "relaxed_in": "r²SCAN", "starting_structure": "a guess, made by putting other elements into another crystal's structure, and relaxing or resizing it with learned potentials"}, "ground_state": {"method": "r²SCAN", "program": "dft", "energy_above_hull_meV_per_atom": 16, "magnetic_order": "none"}, "notes_on_the_results": {"notes": ["The remaining notes are on the crystal's structure and ground state.", "Another structure of this formula, one built by analogy with a form of Pb₂Te₃O₈, in space group Cmcm, lies 12 meV per atom below the crystal."]}, "run_times": {"this_property": ["r²SCAN single point with band energies, 6 runs (26 atoms, 24 k-points): from 18 s (bands at 39 k-points) to 67 s (bands at 320 k-points) on 16 vCPUs (AMD EPYC), summing to 3.8 min.", "BoltzTraP2, band interpolation and Boltzmann transport (26 atoms, 8 bands, 621 irreducible k-points): 19 s on 4 vCPUs (AMD EPYC).", "Together these used 62 vCPU-minutes."]}}